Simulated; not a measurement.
{"material": "P-4m2 AlGaAs₂(112) [zincblende (110)] on P6₃/mmc Al₅C₃N(0001)", "family": "junctions of semiconductors and insulators", "design": {"substrate": "Al5C3N", "film": "AlGaAs2", "fit": 1}, "method": "One abrupt interface between two stoichiometric slabs in vacuum, at 0 K, with the film strained to the substrate. Indices are on the axes of each space group's standard setting. Each crystal was relaxed beforehand in r²SCAN+rVV10 in VASP. The learned potential PET-MAD ranked its faces and endings, and with D3 chose the arrangement, and but for magnetic metals and some other magnets set the film's thinning and inner displacements and each slab's far face, which DFT holds as they are. r²SCAN+rVV10 in our DFT code (PAW, 480 eV, dipole correction) relaxed up to 6 Å on each side of the interface, and the same atoms of each slab alone, for up to three pairs of endings. The values are those of the pair with the highest work of separation less the cost of its two cuts, which is the potential's less what the bare slabs gain in DFT. Band edges are those of the unstrained bulk crystals in HSE06, plus any spin–orbit shift from r²SCAN in VASP, lined up by the atoms' potentials in each slab's middle, and followed to the interface along any field there.", "check_against_measurements": {"summary": "The valence offsets were compared with published measurements on 103 pairs, whatever face was measured, and the conduction offsets on 40, many of them derived from measured gaps. They were 0.91 and 0.93 eV off (root mean square). Half of the valence offsets were within 0.38 eV, but 19 missed by over 1 eV, and the worst by 3.9 eV. Sorted afterwards, those with a face that is said to be made neutral by a partly filled plane, or with a warning of a field, did no better than predicting no change, and those with a gap of over 6 eV were about 1.2 eV off. The work and the dipole are unchecked. About a fifth of the library was added after this comparison: most of its magnets, ordered alloys and semimetals, every crystal of over 24 atoms, and those with Pr, Nd or a noble gas.", "properties": {"valence offset": {"bar": "missed, with a mean error in a change of 0.92 eV, against a bar of 0.35 and 1.76 for predicting no change", "least_change_taken_as_resolved": "0.95 eV"}, "conduction offset": {"bar": "missed, with a mean error in a change of 0.70 eV, against a bar of 0.35 and 1.42 for predicting no change", "least_change_taken_as_resolved": "0.95 eV"}}}, "warnings": ["AlGaAs₂ is a small ordered cell, which stands for a crystal whose mixed atoms are usually disordered. Its gap and band edges may differ from a random one's by a few tenths of an eV.", "Nothing tests how far the two crystals would react in time, or whether this interface could be grown. Other faces, endings or oxygen contents can give very different values."], "substrate": {"formula": "Al5C3N", "space_group": "P6_3/mmc", "lattice_lengths_A": [3.322, 3.322, 20.757], "face": "(0001)", "cells_in_the_ending": 1, "outer_planes_before_relaxing": "AlC, Al at 2.2 Å", "on_the_relaxed_bare_face": "each element's outermost atom lies at a depth of 0.0 Å for Al, 0.2 Å for C and 8.4 Å for N", "hse06_gap_eV": 2.3, "r2scan_rvv10_gap_without_spin_orbit_coupling_eV": 1.8, "spin_orbit_coupling_included": false, "bare_ionisation_energy_eV": 4.83, "bare_electron_affinity_eV": 2.53}, "film": {"formula": "AlGaAs2", "space_group": "P-4m2", "lattice_lengths_A": [3.996, 3.996, 5.672], "face": "(112)", "cells_in_the_ending": 1, "outer_planes_before_relaxing": "AlGaAs₂, AlGaAs₂ at 2.0 Å", "on_the_relaxed_bare_face": "each element's outermost atom lies at a depth of 0.0 Å for As, 0.7 Å for Ga and 0.7 Å for Al", "note": "The lattice lengths are the unstrained crystal's, and the bare levels the strained film's.", "hse06_gap_eV": 1.75, "r2scan_rvv10_gap_without_spin_orbit_coupling_eV": 1.46, "spin_orbit_coupling_included": true, "bare_ionisation_energy_eV": 5.56, "bare_electron_affinity_eV": 3.81}, "fit": "2 cells of AlGaAs₂(112) on 10 of Al₅C₃N(0001), with [1-10] along [1-100], in 95.6 Å² and 268 atoms; the film is strained by +3.7% and +1.8% in the plane and −1.2% along its normal", "values": {"valence_offset_eV": -0.06, "conduction_offset_eV": -0.61, "work_of_separation_J_per_m2": 0.47, "shortest_distance_across_A": 2.09, "interface_dipole_eV": 0.67, "alignment": "between types I and II, as the two valence edges are nearly level"}, "standard_errors": {}, "definitions": {"valence_offset_eV": "The film's valence edge less the substrate's.", "conduction_offset_eV": "The film's conduction edge less the substrate's.", "work_of_separation_J_per_m2": "The energy to part the interface into two relaxed slabs, with the film still strained.", "shortest_distance_across_A": "The shortest distance between an atom of the substrate and one of the film.", "interface_dipole_eV": "How far joining raises the film's levels against the substrate's, from where a common vacuum level puts them."}, "search": ["the learned potential PET-MAD, with D3's dispersion, relaxed 32 placings of 2 pairs of endings, and has a work of separation of 0.47 J/m² for this one", "Al₅C₃N ends, before relaxing and in one cell of its face, in AlC, Al at 2.2 Å", "AlGaAs₂ ends, before relaxing and in one cell of its face, in AlGaAs₂, AlGaAs₂ at 2.0 Å", "AlGaAs₂'s indices are on its ordered cell's axes, and its (112) is the (110) face of its parent zincblende"], "other_endings": ["in the same DFT with Al₅C₃N ending in AlN, AlC at 2.1 Å, which ranks 0.08 J/m² behind: valence offset −0.05 eV, conduction offset −0.60 eV, dipole +0.24 eV and work of separation 0.39 J/m², with a bare ionisation energy of 5.27 eV for Al₅C₃N and Al–N nearest across (its joined cell's furthest atom, of Al, moved 0.65 Å)"], "bonding": "shortest distance across 2.09 Å (Al–C, the film's atom first); contacts within 1.17 times their covalent radii and 0.7 Å of both atoms' shortest: Al–C 1.0 per nm² at 2.09 Å, As–Al 4.2 per nm² at 2.63–2.72 Å", "structure": {"cell_A": [[0.0, 5.754, 0.0], [-16.611, 0.0, 0.0], [0.0, 0.0, 56.0]], "symbols": "Al N Al C Al C Al C Al Al N Al C Al C Al C Al Al N Al C Al C Al C Al Al N Al C Al C Al C Al Al N Al C Al C Al C Al Al N Al C Al C Al C Al Al N Al C Al C Al C Al Al N Al C Al C Al C Al Al N Al C Al C Al C Al Al N Al C Al C Al C Al Al N Al C Al C Al C Al Al N Al C Al C Al C Al Al N Al C Al C Al C Al Al N Al C Al C Al C Al Al N Al C Al C Al C Al Al N Al C Al C Al C Al Al N Al C Al C Al C Al Al N Al C Al C Al C Al Al N Al C Al C Al C Al Al N Al C Al C Al C Al As Ga Al As As Ga Al As As Ga Al As As Ga Al As As Ga Al As As Ga Al As As Ga Al As As Ga Al As As Ga Al As As Ga Al As As Ga Al As As Ga Al As As Ga Al As As Ga Al As As Ga Al As As Ga Al As As Ga Al As As Ga Al As As Ga Al As As Ga Al As As Ga Al As As Ga Al As", "substrate_atoms": 180, "positions_from_the_learned_potential_A": [[-11.63, 0.96, 7.42], [-13.29, 5.75, 7.28], [-13.29, 5.75, 9.31], [-11.63, 0.96, 9.63], [-11.63, 0.96, 11.54], [-13.29, -0.0, 12.54], [-13.29, 1.92, 13.53], [-13.29, 1.92, 15.44], [-13.29, -0.0, 15.73], [-13.29, 1.92, 17.72], [-13.29, -0.0, 17.72], [-13.29, -0.0, 19.71], [-13.29, 1.92, 20.01], [-13.28, 1.91, 21.93], [-13.29, 5.75, 22.9], [-11.63, 0.92, 23.94], [-11.63, 0.92, 25.86], [-13.32, 0.0, 26.25], [-13.29, 3.83, 7.42], [-14.95, 2.87, 7.28], [-14.95, 2.87, 9.31], [-13.29, 3.83, 9.63], [-13.29, 3.84, 11.54], [-14.95, 2.88, 12.54], [-14.95, 4.8, 13.53], [-14.95, 4.8, 15.44], [-14.95, 2.88, 15.73], [-14.95, 4.8, 17.72], [-14.95, 2.88, 17.72], [-14.95, 2.88, 19.71], [-14.95, 4.8, 20.01], [-14.94, 4.8, 21.91], [-14.95, 2.88, 22.9], [-13.28, 3.85, 23.9], [-13.29, 3.83, 25.83], [-14.94, 2.85, 26.05], [-8.3, 0.96, 7.42], [-9.96, 5.75, 7.28], [-9.97, 5.75, 9.31], [-8.3, 0.96, 9.63], [-8.31, 0.96, 11.54], [-9.97, -0.0, 12.54], [-9.97, 1.92, 13.53], [-9.97, 1.92, 15.44], [-9.97, -0.0, 15.73], [-9.97, 1.92, 17.72], [-9.97, -0.0, 17.72], [-9.97, -0.0, 19.71], [-9.97, 1.92, 20.01], [-9.98, 1.91, 21.93], [-9.97, 5.75, 22.9], [-8.31, 0.93, 23.94], [-8.27, 0.94, 25.86], [-9.95, 5.75, 26.26], [-9.97, 3.83, 7.42], [-11.63, 2.87, 7.28], [-11.63, 2.87, 9.31], [-9.96, 3.83, 9.63], [-9.97, 3.84, 11.54], [-11.63, 2.88, 12.54], [-11.63, 4.8, 13.53], [-11.63, 4.8, 15.44], [-11.63, 2.88, 15.73], [-11.63, 4.8, 17.72], [-11.63, 2.88, 17.72], [-11.63, 2.88, 19.71], [-11.63, 4.8, 20.01], [-11.63, 4.79, 21.92], [-11.63, 2.87, 22.89], [-9.98, 3.85, 23.9], [-9.97, 3.83, 25.82], [-11.63, 2.84, 26.03], [-4.98, 0.96, 7.42], [-6.64, 5.75, 7.28], [-6.64, 5.75, 9.31], [-4.98, 0.96, 9.63], [-4.98, 0.96, 11.54], [-6.64, -0.0, 12.54], [-6.64, 1.92, 13.53], [-6.64, 1.92, 15.44], [-6.64, -0.0, 15.73], [-6.64, 1.92, 17.72], [-6.64, -0.0, 17.72], [-6.64, -0.0, 19.71], [-6.64, 1.92, 20.01], [-6.69, 1.92, 21.92], [-6.65, 0.0, 22.88], [-5.02, 0.96, 23.85], [-4.98, 0.98, 25.75], [-6.6, 0.02, 26.26], [-6.64, 3.83, 7.42], [-8.3, 2.87, 7.28], [-8.3, 2.87, 9.31], [-6.64, 3.83, 9.63], [-6.64, 3.84, 11.54], [-8.31, 2.88, 12.54], [-8.31, 4.8, 13.53], [-8.31, 4.8, 15.44], [-8.31, 2.88, 15.73], [-8.31, 4.8, 17.72], [-8.31, 2.88, 17.72], [-8.31, 2.88, 19.71], [-8.31, 4.8, 20.01], [-8.32, 4.8, 21.91], [-8.3, 2.88, 22.9], [-6.68, 3.87, 23.91], [-6.66, 3.86, 25.84], [-8.32, 2.85, 26.05], [-1.66, 0.96, 7.42], [-3.32, 5.75, 7.28], [-3.32, 5.75, 9.31], [-1.66, 0.96, 9.63], [-1.66, 0.96, 11.54], [-3.32, -0.0, 12.54], [-3.32, 1.92, 13.53], [-3.32, 1.92, 15.44], [-3.32, -0.0, 15.73], [-3.32, 1.92, 17.72], [-3.32, -0.0, 17.72], [-3.32, -0.0, 19.71], [-3.32, 1.92, 20.01], [-3.32, 1.95, 21.93], [-3.32, 5.72, 22.94], [-1.62, 0.96, 23.85], [-1.67, 0.98, 25.75], [-3.33, 0.12, 26.03], [-3.32, 3.83, 7.42], [-4.98, 2.87, 7.28], [-4.98, 2.87, 9.31], [-3.32, 3.83, 9.63], [-3.32, 3.84, 11.54], [-4.98, 2.88, 12.54], [-4.98, 4.8, 13.53], [-4.98, 4.8, 15.44], [-4.98, 2.88, 15.73], [-4.98, 4.8, 17.72], [-4.98, 2.88, 17.72], [-4.98, 2.88, 19.71], [-4.98, 4.8, 20.01], [-4.98, 4.78, 21.92], [-4.96, 2.9, 22.94], [-3.33, 3.84, 23.96], [-3.32, 3.86, 26.17], [-5.06, 2.85, 26.08], [-14.95, 0.96, 7.42], [-16.61, 5.75, 7.28], [-16.61, 5.75, 9.31], [-14.95, 0.96, 9.63], [-14.95, 0.96, 11.54], [0.0, 0.0, 12.54], [-0.0, 1.92, 13.53], [-0.0, 1.92, 15.44], [0.0, 0.0, 15.73], [-0.0, 1.92, 17.72], [0.0, 0.0, 17.72], [0.0, 0.0, 19.71], [-0.0, 1.92, 20.01], [-16.57, 1.92, 21.92], [-16.61, 0.0, 22.88], [-14.95, 0.93, 23.94], [-14.99, 0.94, 25.86], [-0.05, 0.02, 26.26], [-16.61, 3.83, 7.42], [-1.66, 2.87, 7.28], [-1.66, 2.87, 9.31], [-16.61, 3.83, 9.63], [-16.61, 3.84, 11.54], [-1.66, 2.88, 12.54], [-1.66, 4.8, 13.53], [-1.66, 4.8, 15.44], [-1.66, 2.88, 15.73], [-1.66, 4.8, 17.72], [-1.66, 2.88, 17.72], [-1.66, 2.88, 19.71], [-1.66, 4.8, 20.01], [-1.67, 4.78, 21.92], [-1.69, 2.9, 22.94], [-16.58, 3.87, 23.9], [-16.6, 3.86, 25.83], [-1.58, 2.85, 26.08], [-5.42, 5.43, 48.72], [-3.36, 4.26, 48.06], [-15.8, 4.25, 48.07], [-1.27, 5.4, 48.71], [-15.8, 2.36, 46.55], [-5.42, 0.96, 46.61], [-1.26, 0.96, 46.63], [-3.34, 2.37, 46.53], [-1.28, 5.28, 44.59], [-15.81, 3.87, 44.56], [-3.34, 3.86, 44.55], [-5.42, 5.27, 44.57], [-3.36, 2.37, 42.6], [-1.27, 0.97, 42.6], [-5.43, 0.97, 42.59], [-15.8, 2.39, 42.59], [-5.42, 5.25, 40.62], [-3.34, 3.85, 40.62], [-15.8, 3.85, 40.61], [-1.26, 5.26, 40.61], [-15.8, 2.37, 38.64], [-5.41, 0.97, 38.64], [-1.26, 0.97, 38.64], [-3.33, 2.39, 38.64], [-1.26, 5.25, 36.67], [-15.78, 3.85, 36.67], [-3.33, 3.85, 36.66], [-5.4, 5.26, 36.66], [-3.33, 2.37, 34.69], [-1.24, 0.97, 34.69], [-5.4, 0.97, 34.68], [-15.77, 2.39, 34.68], [-5.37, 5.29, 32.68], [-3.32, 3.82, 32.61], [-15.82, 3.87, 32.75], [-1.27, 5.29, 32.67], [-15.79, 2.31, 30.82], [-5.32, 0.98, 30.65], [-1.32, 0.99, 30.65], [-3.32, 2.47, 30.43], [-1.09, 5.33, 28.68], [-7.52, 4.13, 29.28], [-3.33, 4.06, 28.29], [-5.56, 5.33, 28.67], [-13.73, 5.43, 48.72], [-11.66, 4.26, 48.06], [-7.49, 4.25, 48.07], [-9.58, 5.4, 48.71], [-7.5, 2.36, 46.55], [-13.72, 0.96, 46.61], [-9.57, 0.96, 46.63], [-11.65, 2.37, 46.53], [-9.58, 5.28, 44.59], [-7.5, 3.87, 44.56], [-11.65, 3.86, 44.55], [-13.72, 5.27, 44.57], [-11.66, 2.37, 42.6], [-9.58, 0.97, 42.6], [-13.74, 0.97, 42.59], [-7.5, 2.39, 42.59], [-13.73, 5.25, 40.62], [-11.64, 3.85, 40.62], [-7.5, 3.85, 40.61], [-9.57, 5.26, 40.61], [-7.49, 2.37, 38.64], [-13.71, 0.97, 38.64], [-9.57, 0.97, 38.64], [-11.64, 2.39, 38.64], [-9.56, 5.25, 36.67], [-7.48, 3.85, 36.67], [-11.64, 3.85, 36.66], [-13.7, 5.26, 36.66], [-11.63, 2.37, 34.69], [-9.54, 0.97, 34.69], [-13.7, 0.97, 34.68], [-7.47, 2.39, 34.68], [-13.72, 5.23, 32.75], [-11.62, 3.87, 32.77], [-7.44, 3.87, 32.75], [-9.54, 5.25, 32.73], [-7.46, 2.31, 30.83], [-13.72, 0.97, 30.8], [-9.54, 0.97, 30.79], [-11.63, 2.3, 30.84], [-9.6, 5.32, 28.81], [-15.73, 4.13, 29.28], [-11.64, 4.14, 29.35], [-13.66, 5.32, 28.8]], "relaxed_positions_A": [[-11.63, 0.96, 7.42], [-13.29, 5.75, 7.28], [-13.29, 5.75, 9.31], [-11.63, 0.96, 9.63], [-11.63, 0.96, 11.54], [-13.29, 0.0, 12.54], [-13.29, 1.92, 13.53], [-13.29, 1.92, 15.44], [-13.29, 0.0, 15.73], [-13.29, 1.92, 17.72], [-13.29, 0.0, 17.72], [-13.29, 0.0, 19.71], [-13.29, 1.92, 20.01], [-13.28, 1.92, 21.93], [-13.29, 5.75, 22.9], [-11.63, 0.92, 23.94], [-11.63, 0.93, 25.87], [-13.31, 0.0, 26.23], [-13.29, 3.83, 7.42], [-14.95, 2.87, 7.28], [-14.95, 2.87, 9.31], [-13.29, 3.83, 9.63], [-13.29, 3.84, 11.54], [-14.95, 2.88, 12.54], [-14.95, 4.8, 13.53], [-14.95, 4.8, 15.44], [-14.95, 2.88, 15.73], [-14.95, 4.8, 17.72], [-14.95, 2.88, 17.72], [-14.95, 2.88, 19.71], [-14.95, 4.8, 20.01], [-14.94, 4.8, 21.91], [-14.96, 2.88, 22.91], [-13.28, 3.85, 23.91], [-13.28, 3.83, 25.83], [-14.93, 2.86, 26.05], [-8.3, 0.96, 7.42], [-9.96, 5.75, 7.28], [-9.97, 5.75, 9.31], [-8.3, 0.96, 9.63], [-8.31, 0.96, 11.54], [-9.97, 0.0, 12.54], [-9.97, 1.92, 13.53], [-9.97, 1.92, 15.44], [-9.97, 0.0, 15.73], [-9.97, 1.92, 17.72], [-9.97, 0.0, 17.72], [-9.97, 0.0, 19.71], [-9.97, 1.92, 20.01], [-9.98, 1.91, 21.93], [-9.96, 5.75, 22.9], [-8.31, 0.93, 23.94], [-8.28, 0.95, 25.86], [-9.95, 5.75, 26.23], [-9.97, 3.83, 7.42], [-11.63, 2.87, 7.28], [-11.63, 2.87, 9.31], [-9.96, 3.83, 9.63], [-9.97, 3.84, 11.54], [-11.63, 2.88, 12.54], [-11.63, 4.8, 13.53], [-11.63, 4.8, 15.44], [-11.63, 2.88, 15.73], [-11.63, 4.8, 17.72], [-11.63, 2.88, 17.72], [-11.63, 2.88, 19.71], [-11.63, 4.8, 20.01], [-11.63, 4.79, 21.92], [-11.63, 2.87, 22.9], [-9.98, 3.85, 23.9], [-9.98, 3.83, 25.82], [-11.63, 2.85, 26.03], [-4.98, 0.96, 7.42], [-6.64, 5.75, 7.28], [-6.64, 5.75, 9.31], [-4.98, 0.96, 9.63], [-4.98, 0.96, 11.54], [-6.64, 0.0, 12.54], [-6.64, 1.92, 13.53], [-6.64, 1.92, 15.44], [-6.64, 0.0, 15.73], [-6.64, 1.92, 17.72], [-6.64, 0.0, 17.72], [-6.64, 0.0, 19.71], [-6.64, 1.92, 20.01], [-6.69, 1.92, 21.92], [-6.65, -0.0, 22.89], [-5.02, 0.96, 23.86], [-4.98, 0.98, 25.75], [-6.61, 0.03, 26.25], [-6.64, 3.83, 7.42], [-8.3, 2.87, 7.28], [-8.3, 2.87, 9.31], [-6.64, 3.83, 9.63], [-6.64, 3.84, 11.54], [-8.31, 2.88, 12.54], [-8.31, 4.8, 13.53], [-8.31, 4.8, 15.44], [-8.31, 2.88, 15.73], [-8.31, 4.8, 17.72], [-8.31, 2.88, 17.72], [-8.31, 2.88, 19.71], [-8.31, 4.8, 20.01], [-8.32, 4.8, 21.91], [-8.3, 2.88, 22.91], [-6.68, 3.87, 23.92], [-6.67, 3.86, 25.86], [-8.33, 2.86, 26.05], [-1.66, 0.96, 7.42], [-3.32, 5.75, 7.28], [-3.32, 5.75, 9.31], [-1.66, 0.96, 9.63], [-1.66, 0.96, 11.54], [-3.32, 0.0, 12.54], [-3.32, 1.92, 13.53], [-3.32, 1.92, 15.44], [-3.32, 0.0, 15.73], [-3.32, 1.92, 17.72], [-3.32, 0.0, 17.72], [-3.32, 0.0, 19.71], [-3.32, 1.92, 20.01], [-3.32, 1.96, 21.93], [-3.32, 5.72, 22.95], [-1.63, 0.96, 23.86], [-1.67, 0.98, 25.75], [-3.32, 0.12, 26.05], [-3.32, 3.83, 7.42], [-4.98, 2.87, 7.28], [-4.98, 2.87, 9.31], [-3.32, 3.83, 9.63], [-3.32, 3.84, 11.54], [-4.98, 2.88, 12.54], [-4.98, 4.8, 13.53], [-4.98, 4.8, 15.44], [-4.98, 2.88, 15.73], [-4.98, 4.8, 17.72], [-4.98, 2.88, 17.72], [-4.98, 2.88, 19.71], [-4.98, 4.8, 20.01], [-4.98, 4.78, 21.92], [-4.96, 2.91, 22.95], [-3.32, 3.83, 23.97], [-3.32, 3.85, 26.2], [-5.07, 2.85, 26.09], [-14.95, 0.96, 7.42], [-16.61, 5.75, 7.28], [-16.61, 5.75, 9.31], [-14.95, 0.96, 9.63], [-14.95, 0.96, 11.54], [0.0, 0.0, 12.54], [0.0, 1.92, 13.53], [0.0, 1.92, 15.44], [0.0, 0.0, 15.73], [0.0, 1.92, 17.72], [0.0, 0.0, 17.72], [0.0, 0.0, 19.71], [0.0, 1.92, 20.01], [-16.56, 1.92, 21.92], [-16.61, -0.0, 22.89], [-14.95, 0.93, 23.94], [-14.98, 0.95, 25.85], [-0.04, 0.03, 26.25], [-16.61, 3.83, 7.42], [-1.66, 2.87, 7.28], [-1.66, 2.87, 9.31], [-16.61, 3.83, 9.63], [-16.61, 3.84, 11.54], [-1.66, 2.88, 12.54], [-1.66, 4.8, 13.53], [-1.66, 4.8, 15.44], [-1.66, 2.88, 15.73], [-1.66, 4.8, 17.72], [-1.66, 2.88, 17.72], [-1.66, 2.88, 19.71], [-1.66, 4.8, 20.01], [-1.66, 4.78, 21.92], [-1.69, 2.91, 22.95], [-16.58, 3.87, 23.92], [-16.59, 3.86, 25.86], [-1.58, 2.85, 26.09], [-5.42, 5.42, 48.73], [-3.35, 4.25, 48.08], [-15.79, 4.24, 48.09], [-1.27, 5.39, 48.72], [-15.8, 2.35, 46.57], [-5.42, 0.95, 46.62], [-1.26, 0.95, 46.65], [-3.34, 2.36, 46.55], [-1.27, 5.27, 44.61], [-15.8, 3.86, 44.58], [-3.34, 3.85, 44.57], [-5.41, 5.26, 44.59], [-3.35, 2.36, 42.61], [-1.27, 0.96, 42.62], [-5.43, 0.96, 42.61], [-15.8, 2.38, 42.61], [-5.42, 5.24, 40.64], [-3.34, 3.84, 40.64], [-15.8, 3.84, 40.63], [-1.26, 5.25, 40.63], [-15.8, 2.36, 38.66], [-5.4, 0.96, 38.66], [-1.26, 0.96, 38.65], [-3.33, 2.38, 38.65], [-1.25, 5.24, 36.68], [-15.78, 3.84, 36.68], [-3.33, 3.84, 36.68], [-5.4, 5.25, 36.68], [-3.32, 2.36, 34.7], [-1.24, 0.96, 34.71], [-5.4, 0.96, 34.7], [-15.77, 2.38, 34.7], [-5.37, 5.27, 32.7], [-3.32, 3.81, 32.62], [-15.82, 3.86, 32.74], [-1.27, 5.28, 32.7], [-15.8, 2.3, 30.81], [-5.31, 0.98, 30.68], [-1.32, 0.98, 30.68], [-3.32, 2.49, 30.46], [-1.13, 5.35, 28.69], [-7.49, 4.12, 29.26], [-3.33, 4.06, 28.29], [-5.53, 5.36, 28.68], [-13.72, 5.42, 48.73], [-11.66, 4.25, 48.08], [-7.49, 4.24, 48.09], [-9.58, 5.39, 48.72], [-7.5, 2.35, 46.57], [-13.72, 0.95, 46.62], [-9.57, 0.95, 46.65], [-11.64, 2.36, 46.55], [-9.58, 5.27, 44.61], [-7.5, 3.86, 44.58], [-11.64, 3.85, 44.57], [-13.72, 5.26, 44.59], [-11.66, 2.36, 42.61], [-9.57, 0.96, 42.62], [-13.73, 0.96, 42.61], [-7.5, 2.38, 42.61], [-13.73, 5.24, 40.64], [-11.64, 3.84, 40.64], [-7.5, 3.84, 40.63], [-9.56, 5.25, 40.63], [-7.49, 2.36, 38.66], [-13.71, 0.96, 38.66], [-9.56, 0.96, 38.65], [-11.63, 2.38, 38.65], [-9.56, 5.24, 36.68], [-7.47, 3.84, 36.68], [-11.63, 3.84, 36.68], [-13.7, 5.25, 36.68], [-11.63, 2.36, 34.7], [-9.54, 0.96, 34.71], [-13.7, 0.96, 34.7], [-7.46, 2.38, 34.7], [-13.72, 5.22, 32.77], [-11.62, 3.85, 32.77], [-7.44, 3.86, 32.74], [-9.54, 5.23, 32.76], [-7.45, 2.29, 30.82], [-13.73, 0.94, 30.8], [-9.54, 0.95, 30.8], [-11.63, 2.28, 30.84], [-9.59, 5.31, 28.81], [-15.76, 4.13, 29.25], [-11.63, 4.12, 29.33], [-13.67, 5.31, 28.8]], "largest_force_eV_per_A": 0.047}, "run_times": ["structure search with the learned potential PET-MAD and D3 (268 atoms): 560 s on 16 vCPUs (AMD EPYC).", "r²SCAN+rVV10 potentials and edges of a bulk crystal in our DFT code, 2 runs (4 to 18 atoms): 7 to 10 s each on 16 vCPUs (AMD EPYC, Intel Xeon).", "HSE06 band edges of a bulk crystal in our DFT code, 2 runs (4 to 18 atoms): 8 to 9 s each on 16 vCPUs (AMD EPYC).", "r²SCAN+rVV10 relaxation of a slab in our DFT code, 5 runs (88 to 268 atoms): 131 to 1,581 s each on 16 vCPUs (AMD EPYC).", "r²SCAN+rVV10 single point of a slab in our DFT code, 5 runs (88 to 268 atoms): 66 to 527 s each on 16 vCPUs (AMD EPYC)."]}